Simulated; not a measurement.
{"material": "Pmc2₁ AlInN₂(010) [wurtzite (10-10)] on Pna2₁ CdP₂(100)", "family": "junctions of semiconductors and insulators", "design": {"substrate": "CdP2", "film": "AlInN2", "fit": 1}, "method": "One abrupt interface between two stoichiometric slabs in vacuum, at 0 K, with the film strained to the substrate. Indices are on the axes of each space group's standard setting. Each crystal was relaxed beforehand in r²SCAN+rVV10 in VASP. The learned potential PET-MAD ranked its faces and endings, and with D3 chose the arrangement, and but for magnetic metals and some other magnets set the film's thinning and inner displacements and each slab's far face, which DFT holds as they are. r²SCAN+rVV10 in our DFT code (PAW, 480 eV, dipole correction) relaxed up to 6 Å on each side of the interface, and the same atoms of each slab alone, for up to three pairs of endings. The values are those of the pair with the highest work of separation less the cost of its two cuts, which is the potential's less what the bare slabs gain in DFT. Band edges are those of the unstrained bulk crystals in HSE06, plus any spin–orbit shift from r²SCAN in VASP, lined up by the atoms' potentials in each slab's middle, and followed to the interface along any field there.", "check_against_measurements": {"summary": "The valence offsets were compared with published measurements on 103 pairs, whatever face was measured, and the conduction offsets on 40, many of them derived from measured gaps. They were 0.91 and 0.93 eV off (root mean square). Half of the valence offsets were within 0.38 eV, but 19 missed by over 1 eV, and the worst by 3.9 eV. Sorted afterwards, those with a face that is said to be made neutral by a partly filled plane, or with a warning of a field, did no better than predicting no change, and those with a gap of over 6 eV were about 1.2 eV off. The work and the dipole are unchecked. About a fifth of the library was added after this comparison: most of its magnets, ordered alloys and semimetals, every crystal of over 24 atoms, and those with Pr, Nd or a noble gas.", "properties": {"valence offset": {"bar": "missed, with a mean error in a change of 0.92 eV, against a bar of 0.35 and 1.76 for predicting no change", "least_change_taken_as_resolved": "0.95 eV"}, "conduction offset": {"bar": "missed, with a mean error in a change of 0.70 eV, against a bar of 0.35 and 1.42 for predicting no change", "least_change_taken_as_resolved": "0.95 eV"}}}, "warnings": ["Under this face, AlInN₂'s ordered cell has planes with unlike shares of In and Al, where a random alloy's are alike. So its bare levels and the values belong to this ordering and ending, and needn't be the alloy's.", "AlInN₂ is a small ordered cell, which stands for a crystal whose mixed atoms are usually disordered. Its gap and band edges may differ from a random one's by a few tenths of an eV.", "Nothing tests how far the two crystals would react in time, or whether this interface could be grown. Other faces, endings or oxygen contents can give very different values."], "substrate": {"formula": "CdP2", "space_group": "Pna2_1", "lattice_lengths_A": [9.919, 5.402, 5.17], "face": "(100)", "cells_in_the_ending": 1, "outer_planes_before_relaxing": "Cd, P at 0.3 Å, P₂ at 1.5 Å, P at 2.7 Å", "on_the_relaxed_bare_face": "each element's outermost atom lies at a depth of 0.0 Å for P and 0.3 Å for Cd", "hse06_gap_eV": 2.12, "r2scan_rvv10_gap_without_spin_orbit_coupling_eV": 1.6, "spin_orbit_coupling_included": true, "bare_ionisation_energy_eV": 5.06, "bare_electron_affinity_eV": 2.94}, "film": {"formula": "AlInN2", "space_group": "Pmc2_1", "lattice_lengths_A": [3.288, 5.762, 5.368], "face": "(010)", "cells_in_the_ending": 1, "outer_planes_before_relaxing": "InN, AlN at 1.0 Å, AlN at 2.7 Å", "on_the_relaxed_bare_face": "each element's outermost atom lies at a depth of 0.0 Å for N, 0.1 Å for In and 0.7 Å for Al", "note": "The lattice lengths are the unstrained crystal's, and the bare levels the strained film's.", "hse06_gap_eV": 2.51, "r2scan_rvv10_gap_without_spin_orbit_coupling_eV": 1.75, "spin_orbit_coupling_included": true, "bare_ionisation_energy_eV": 6.09, "bare_electron_affinity_eV": 3.58}, "fit": "3 cells of AlInN₂(010) on 2 of CdP₂(100), with [001] along [010], in 55.9 Å² and 144 atoms; the film is strained by +4.8% and +0.6% in the plane and −2.0% along its normal", "values": {"valence_offset_eV": -1.05, "conduction_offset_eV": -0.65, "work_of_separation_J_per_m2": 1.48, "shortest_distance_across_A": 2.23, "interface_dipole_eV": -0.02, "alignment": "staggered (type II), with the lower conduction edge in AlInN₂ and the higher valence edge in CdP₂"}, "standard_errors": {}, "definitions": {"valence_offset_eV": "The film's valence edge less the substrate's.", "conduction_offset_eV": "The film's conduction edge less the substrate's.", "work_of_separation_J_per_m2": "The energy to part the interface into two relaxed slabs, with the film still strained.", "shortest_distance_across_A": "The shortest distance between an atom of the substrate and one of the film.", "interface_dipole_eV": "How far joining raises the film's levels against the substrate's, from where a common vacuum level puts them."}, "search": ["the learned potential PET-MAD, with D3's dispersion, relaxed 32 placings, and has a work of separation of 1.50 J/m² for this one", "CdP₂ ends, before relaxing and in one cell of its face, in Cd, P at 0.3 Å, P₂ at 1.5 Å, P at 2.7 Å", "AlInN₂ ends, before relaxing and in one cell of its face, in InN, AlN at 1.0 Å, AlN at 2.7 Å", "AlInN₂'s indices are on its ordered cell's axes, and its (010) is the (10-10) face of its parent wurtzite"], "other_endings": [], "bonding": "shortest distance across 2.23 Å (N–Cd, the film's atom first); contacts within 1.17 times their covalent radii and 0.7 Å of both atoms' shortest: N–Cd 3.6 per nm² at 2.23–2.27 Å, In–P 3.6 per nm² at 2.60–2.68 Å", "structure": {"cell_A": [[0.0, 5.402, 0.0], [-10.34, 0.0, 0.0], [0.0, 0.0, 53.76]], "symbols": "Cd P P P P Cd Cd P P P P Cd Cd P P P P Cd Cd P P P P Cd Cd P P P P Cd Cd P P P P Cd Cd P P P P Cd Cd P P P P Cd In N Al N N Al N In In N Al N N Al N In In N Al N N Al N In In N Al N N Al N In In N Al N N Al N In In N Al N N Al N In In N Al N N Al N In In N Al N N Al N In In N Al N N Al N In In N Al N N Al N In In N Al N N Al N In In N Al N N Al N In", "substrate_atoms": 48, "positions_from_the_learned_potential_A": [[-2.38, 0.64, 7.11], [-0.65, 2.5, 6.83], [-1.76, 3.84, 8.12], [-4.46, 1.5, 8.27], [-3.38, 3.02, 9.38], [-5.16, 4.85, 9.72], [-2.58, 2.16, 11.61], [-0.79, 0.32, 11.95], [-1.81, 4.18, 13.07], [-4.4, 1.23, 13.19], [-3.38, 5.08, 14.32], [-5.17, 3.24, 14.65], [-2.58, 0.54, 16.57], [-0.79, 2.38, 16.9], [-1.81, 3.93, 18.03], [-4.4, 1.48, 18.15], [-3.38, 3.02, 19.28], [-5.17, 4.86, 19.61], [-2.61, 2.19, 21.56], [-0.89, 0.27, 21.81], [-1.74, 4.12, 23.05], [-4.38, 1.18, 23.15], [-3.4, 4.98, 24.24], [-5.3, 3.14, 24.58], [-7.55, 0.64, 7.11], [-5.82, 2.5, 6.83], [-6.93, 3.84, 8.12], [-9.63, 1.5, 8.27], [-8.55, 3.02, 9.38], [-10.33, 4.85, 9.72], [-7.75, 2.16, 11.61], [-5.96, 0.32, 11.95], [-6.98, 4.18, 13.07], [-9.57, 1.23, 13.19], [-8.55, 5.08, 14.32], [-10.34, 3.24, 14.65], [-7.75, 0.54, 16.57], [-5.96, 2.38, 16.9], [-6.98, 3.93, 18.03], [-9.57, 1.48, 18.15], [-8.55, 3.02, 19.28], [-10.34, 4.86, 19.61], [-7.71, 2.17, 21.49], [-5.93, 0.32, 21.86], [-7.0, 4.2, 22.97], [-9.6, 1.24, 22.94], [-8.55, 5.24, 24.15], [-10.13, 3.19, 24.54], [-9.42, 3.34, 46.81], [-9.42, 5.39, 46.93], [-0.8, 0.47, 46.24], [-0.81, 2.37, 46.05], [-0.8, 5.06, 44.47], [-0.8, 3.18, 44.3], [-9.42, 2.65, 43.55], [-9.42, 0.44, 43.47], [-9.42, 3.16, 41.44], [-9.42, 5.36, 41.34], [-0.8, 0.47, 40.54], [-0.8, 2.36, 40.42], [-0.8, 5.06, 38.84], [-0.8, 3.17, 38.72], [-9.42, 2.66, 37.91], [-9.42, 0.45, 37.82], [-9.42, 3.16, 35.79], [-9.42, 5.36, 35.7], [-0.8, 0.47, 34.9], [-0.8, 2.36, 34.77], [-0.8, 5.06, 33.19], [-0.8, 3.17, 33.07], [-9.42, 2.66, 32.27], [-9.42, 0.45, 32.17], [-9.42, 3.15, 30.16], [-9.43, 5.35, 30.05], [-0.81, 0.48, 29.26], [-0.79, 2.37, 29.16], [-0.81, 5.08, 27.51], [-0.86, 3.16, 27.44], [-9.47, 2.66, 26.63], [-9.39, 0.52, 26.64], [-2.53, 3.34, 46.81], [-2.53, 5.39, 46.93], [-4.25, 0.47, 46.24], [-4.25, 2.37, 46.05], [-4.25, 5.06, 44.47], [-4.25, 3.18, 44.3], [-2.53, 2.65, 43.55], [-2.53, 0.44, 43.47], [-2.53, 3.16, 41.44], [-2.53, 5.36, 41.34], [-4.25, 0.47, 40.54], [-4.25, 2.36, 40.42], [-4.25, 5.06, 38.84], [-4.25, 3.17, 38.72], [-2.53, 2.66, 37.91], [-2.53, 0.45, 37.82], [-2.53, 3.16, 35.79], [-2.53, 5.36, 35.7], [-4.25, 0.47, 34.9], [-4.25, 2.36, 34.77], [-4.25, 5.06, 33.19], [-4.25, 3.17, 33.07], [-2.53, 2.66, 32.27], [-2.53, 0.45, 32.17], [-2.52, 3.15, 30.17], [-2.51, 5.35, 30.06], [-4.22, 0.47, 29.3], [-4.26, 2.36, 29.17], [-4.23, 5.07, 27.58], [-4.18, 3.16, 27.46], [-2.52, 2.65, 26.7], [-2.54, 0.54, 26.51], [-5.98, 3.34, 46.81], [-5.98, 5.39, 46.93], [-7.7, 0.47, 46.24], [-7.7, 2.37, 46.05], [-7.7, 5.06, 44.47], [-7.7, 3.18, 44.3], [-5.97, 2.65, 43.55], [-5.97, 0.44, 43.47], [-5.97, 3.16, 41.44], [-5.97, 5.36, 41.34], [-7.7, 0.47, 40.54], [-7.7, 2.36, 40.42], [-7.7, 5.06, 38.84], [-7.7, 3.17, 38.72], [-5.97, 2.66, 37.91], [-5.97, 0.45, 37.82], [-5.97, 3.16, 35.79], [-5.97, 5.36, 35.7], [-7.7, 0.47, 34.9], [-7.7, 2.36, 34.77], [-7.7, 5.06, 33.19], [-7.7, 3.17, 33.07], [-5.97, 2.66, 32.27], [-5.97, 0.45, 32.17], [-5.99, 3.15, 30.16], [-5.97, 5.36, 30.06], [-7.71, 0.46, 29.31], [-7.7, 2.35, 29.11], [-7.69, 5.05, 27.59], [-7.72, 3.17, 27.39], [-5.95, 2.67, 26.65], [-5.96, 0.55, 26.8]], "relaxed_positions_A": [[-2.38, 0.64, 7.11], [-0.65, 2.5, 6.83], [-1.76, 3.84, 8.12], [-4.46, 1.5, 8.27], [-3.38, 3.02, 9.38], [-5.16, 4.85, 9.72], [-2.58, 2.16, 11.61], [-0.79, 0.32, 11.95], [-1.81, 4.18, 13.07], [-4.4, 1.23, 13.19], [-3.38, 5.08, 14.32], [-5.17, 3.24, 14.65], [-2.58, 0.54, 16.57], [-0.79, 2.38, 16.9], [-1.81, 3.93, 18.03], [-4.4, 1.48, 18.15], [-3.38, 3.02, 19.28], [-5.17, 4.86, 19.61], [-2.61, 2.17, 21.56], [-0.89, 0.25, 21.83], [-1.76, 4.1, 23.07], [-4.38, 1.18, 23.17], [-3.4, 4.97, 24.27], [-5.32, 3.15, 24.59], [-7.55, 0.64, 7.11], [-5.82, 2.5, 6.83], [-6.93, 3.84, 8.12], [-9.63, 1.5, 8.27], [-8.55, 3.02, 9.38], [-10.33, 4.85, 9.72], [-7.75, 2.16, 11.61], [-5.96, 0.32, 11.95], [-6.98, 4.18, 13.07], [-9.57, 1.23, 13.19], [-8.55, 5.08, 14.32], [-10.34, 3.24, 14.65], [-7.75, 0.54, 16.57], [-5.96, 2.38, 16.9], [-6.98, 3.93, 18.03], [-9.57, 1.48, 18.15], [-8.55, 3.02, 19.28], [-10.34, 4.86, 19.61], [-7.71, 2.15, 21.49], [-5.93, 0.3, 21.88], [-7.03, 4.19, 22.99], [-9.62, 1.25, 22.95], [-8.54, 5.28, 24.17], [-10.14, 3.21, 24.57], [-9.42, 3.35, 46.84], [-9.42, 5.41, 46.96], [-0.8, 0.48, 46.26], [-0.8, 2.38, 46.07], [-0.8, 5.08, 44.49], [-0.8, 3.19, 44.32], [-9.42, 2.66, 43.58], [-9.42, 0.45, 43.49], [-9.42, 3.17, 41.46], [-9.42, 5.37, 41.37], [-0.8, 0.48, 40.57], [-0.8, 2.37, 40.44], [-0.8, 5.07, 38.86], [-0.8, 3.18, 38.74], [-9.42, 2.67, 37.94], [-9.42, 0.47, 37.84], [-9.42, 3.17, 35.82], [-9.42, 5.37, 35.72], [-0.8, 0.48, 34.92], [-0.8, 2.37, 34.8], [-0.8, 5.07, 33.22], [-0.8, 3.18, 33.1], [-9.42, 2.67, 32.29], [-9.42, 0.47, 32.2], [-9.41, 3.16, 30.17], [-9.43, 5.37, 30.07], [-0.81, 0.49, 29.26], [-0.79, 2.38, 29.19], [-0.8, 5.09, 27.52], [-0.86, 3.17, 27.45], [-9.47, 2.67, 26.66], [-9.38, 0.53, 26.63], [-2.53, 3.35, 46.84], [-2.53, 5.41, 46.96], [-4.25, 0.48, 46.26], [-4.25, 2.38, 46.07], [-4.25, 5.08, 44.49], [-4.25, 3.19, 44.32], [-2.53, 2.66, 43.58], [-2.53, 0.45, 43.49], [-2.53, 3.17, 41.46], [-2.53, 5.37, 41.37], [-4.25, 0.48, 40.57], [-4.25, 2.37, 40.44], [-4.25, 5.07, 38.86], [-4.25, 3.18, 38.74], [-2.53, 2.67, 37.94], [-2.53, 0.47, 37.84], [-2.53, 3.17, 35.82], [-2.53, 5.37, 35.72], [-4.25, 0.48, 34.92], [-4.25, 2.37, 34.8], [-4.25, 5.07, 33.22], [-4.25, 3.18, 33.1], [-2.53, 2.67, 32.29], [-2.53, 0.47, 32.2], [-2.52, 3.16, 30.18], [-2.51, 5.36, 30.08], [-4.23, 0.48, 29.32], [-4.26, 2.37, 29.2], [-4.24, 5.07, 27.61], [-4.18, 3.17, 27.47], [-2.52, 2.66, 26.73], [-2.54, 0.55, 26.53], [-5.98, 3.35, 46.84], [-5.98, 5.41, 46.96], [-7.7, 0.48, 46.26], [-7.7, 2.38, 46.07], [-7.7, 5.08, 44.49], [-7.7, 3.19, 44.32], [-5.97, 2.66, 43.58], [-5.97, 0.45, 43.49], [-5.97, 3.17, 41.46], [-5.97, 5.37, 41.37], [-7.7, 0.48, 40.57], [-7.7, 2.37, 40.44], [-7.7, 5.07, 38.86], [-7.7, 3.18, 38.74], [-5.97, 2.67, 37.94], [-5.97, 0.47, 37.84], [-5.97, 3.17, 35.82], [-5.97, 5.37, 35.72], [-7.7, 0.48, 34.92], [-7.7, 2.37, 34.8], [-7.7, 5.07, 33.22], [-7.7, 3.18, 33.1], [-5.97, 2.67, 32.29], [-5.97, 0.47, 32.2], [-5.99, 3.17, 30.17], [-5.98, 5.37, 30.09], [-7.71, 0.47, 29.32], [-7.7, 2.36, 29.13], [-7.69, 5.06, 27.61], [-7.72, 3.17, 27.4], [-5.95, 2.68, 26.67], [-5.96, 0.55, 26.79]], "largest_force_eV_per_A": 0.038}, "run_times": ["structure search with the learned potential PET-MAD and D3 (144 atoms): 353 s on 16 vCPUs (AMD EPYC).", "r²SCAN+rVV10 potentials and edges of a bulk crystal in our DFT code, 2 runs (8 to 12 atoms): 5 to 7 s each on 16 vCPUs (AMD EPYC).", "HSE06 band edges of a bulk crystal in our DFT code, 2 runs (8 to 12 atoms): 9 to 13 s each on 16 vCPUs (AMD EPYC).", "r²SCAN+rVV10 relaxation of a slab in our DFT code, 3 runs (48 to 144 atoms): 40 to 286 s each on 16 vCPUs (AMD EPYC).", "r²SCAN+rVV10 single point of a slab in our DFT code, 3 runs (48 to 144 atoms): 15 to 102 s each on 16 vCPUs (AMD EPYC)."]}